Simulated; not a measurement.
{"title": "Hf dissolved in IrAl", "series": ["Guests in IrAl, on the Al site", "Guests in IrAl, on the Ir site", "Hf in intermetallic compounds, on a host atom's site"], "method": "Plane-wave PAW DFT in our DFT code, in a neutral periodic cell of the ideal crystal, of fixed size, at 0 K, with no zero-point energy or spin–orbit coupling. The learned potential PET-OMat-S 1.0 proposed starting structures, and gives none of the values. r²SCAN relaxed them with quicker settings: a 2×2×2 k-mesh, a smearing of 0.2 eV, coarser grids, larger cores for a host's late metals, and plane waves that fade out around 390 eV. r²SCAN's energies are single points at those structures, on a 5×5×5 mesh (interpolated from a coarser one) with that cutoff at 570 eV and a search for lower electronic and magnetic states, and are extrapolated from a smearing of 0.1 eV to none. PBEsol, RPBE and optB86b-vdW gave single points on the coarse mesh, with spin only where r²SCAN has moments and with those structures stretched to each one's own lattice, and take r²SCAN's correction for the mesh.", "definitions": "A solution energy is that of putting one guest atom in the crystal, and is positive where that costs energy. The guest comes from hexagonal close-packed Hf. A removed host atom joins its own pure element (face-centred cubic Ir; face-centred cubic Al), so energies for different sites aren't for one equilibrium. A relaxation volume is by how much the defect would swell a free crystal, from the cell's pressure. The strain energy is roughly what that swelling would take off the solution energy, and hasn't been taken off.", "known_errors": "These solution energies haven't been checked against measurements. In tests, a final mesh 1.6 times as dense moved 9 solution energies by 0.03 eV on average (0.9% of their size, and 0.06 eV at most). Cells of twice the size moved 15 solution energies by 0.05 eV on average (1.4% of their size, and 0.19 eV at most). VASP in our DFT code's place moved 9 solution energies by 0.01 eV on average (0.3% of their size, and 0.03 eV at most).", "doubts": ["Some of these results are doubtful; see the notes after them."], "host": {"name": "IrAl", "structure": "CsCl type", "space_group": "Pm-3m (221)", "r²SCAN lattice constants, Å": [2.994, 2.994, 2.994], "r²SCAN bulk modulus, GPa": 250, "supercell": "108 sites, at least 12.7 Å from their images", "formation energy, eV per atom": {"r²SCAN": -1.04, "PBEsol": -0.93, "RPBE": -0.92, "optB86b-vdW": -0.93}, "r²SCAN mean Bader charges, e": {"Ir": -2.33, "Al": 2.33}}, "sites": {"on the Ir site": {"solution energy, eV": {"against pure Ir": {"r²SCAN": 3.08, "PBEsol": 2.73, "RPBE": 2.67, "optB86b-vdW": 2.67}}, "agreement": "r²SCAN, PBEsol, RPBE and optB86b-vdW put it from 2.67 to 3.08 eV, a spread of 13% of r²SCAN's value.", "in r²SCAN": {"guest's nearest atoms' distances, Å": {"Al": [2.71, 2.71, 2.71, 2.71, 2.71, 2.71, 2.71, 2.71], "Ir": [2.96, 2.96, 2.96, 2.96, 2.96, 2.96]}, "guest's Bader charge, e": 1.18, "guest's Bader volume, Å³": 13.3, "guest's moment, μB": 0.48, "relaxation volume, Å³": 10.0, "those distances in the perfect crystal, Å": {"Al": [2.59, 2.59, 2.59, 2.59, 2.59, 2.59, 2.59, 2.59], "Ir": [2.99, 2.99, 2.99, 2.99, 2.99, 2.99]}, "guest's distance from the site, Å": 0.0, "largest move of a host atom, Å": 0.12, "strain energy of the fixed cell, eV": 0.05, "atoms around the guest (x y z from it, Å)": "Al 1.57 1.57 -1.56; Al 1.57 1.57 1.56; Al -1.57 1.57 -1.56; Al -1.57 1.57 1.56; Al 1.57 -1.57 -1.56; Al -1.57 -1.57 -1.56; Al 1.57 -1.57 1.56; Al -1.57 -1.57 1.56; Ir 0.00 0.00 -2.96; Ir 0.00 0.00 2.96; Ir 0.00 2.96 0.00; Ir 2.96 0.00 0.00; Ir 0.00 -2.96 0.00; Ir -2.96 0.00 0.00"}}, "on the Al site": {"solution energy, eV": {"against pure Al": {"r²SCAN": 0.75, "PBEsol": 0.64, "RPBE": 0.59, "optB86b-vdW": 0.56}}, "agreement": "r²SCAN, PBEsol, RPBE and optB86b-vdW put it from 0.56 to 0.75 eV, a spread of 25% of r²SCAN's value.", "in r²SCAN": {"guest's nearest atoms' distances, Å": {"Ir": [2.66, 2.66, 2.66, 2.66, 2.66, 2.66, 2.66, 2.66], "Al": [3.02, 3.02, 3.02, 3.02, 3.02, 3.02]}, "guest's Bader charge, e": 1.81, "guest's Bader volume, Å³": 10.5, "guest's moment, μB": 0.0, "relaxation volume, Å³": 9.5, "those distances in the perfect crystal, Å": {"Ir": [2.59, 2.59, 2.59, 2.59, 2.59, 2.59, 2.59, 2.59], "Al": [2.99, 2.99, 2.99, 2.99, 2.99, 2.99]}, "guest's distance from the site, Å": 0.0, "largest move of a host atom, Å": 0.06, "strain energy of the fixed cell, eV": 0.05, "atoms around the guest (x y z from it, Å)": "Ir 1.53 -1.53 -1.53; Ir -1.53 -1.53 -1.53; Ir -1.53 1.53 1.53; Ir -1.53 -1.53 1.53; Ir -1.53 1.53 -1.53; Ir 1.53 -1.53 1.53; Ir 1.53 1.53 -1.53; Ir 1.53 1.53 1.53; Al 0.00 0.00 -3.02; Al 0.00 0.00 3.02; Al 0.00 -3.02 0.00; Al -3.02 0.00 0.00; Al 3.02 0.00 0.00; Al 0.00 3.02 0.00"}}}, "notes_on_the_results": {"doubts": ["In r²SCAN this ideal crystal would gain by forming vacancies at any chemical potentials, so a real one probably differs from it, and nothing is given for an equilibrium.", "In r²SCAN the guest and a vacancy on the Ir sites still attract by 0.42 eV when 5.19 Å apart. If that comes from the cell's size, that site's solution, binding and activation energies are off by up to as much."]}, "run_times": ["r²SCAN relaxation of the perfect supercell, in our DFT code (108 atoms): 48 s on 16 vCPUs (AMD EPYC).", "r²SCAN single points at the full cutoff, on the fine mesh with a search for lower electronic states, and on the coarse mesh, in our DFT code, 3 runs (108 atoms): 35 to 53 s each on one H100.", "single points in PBEsol, RPBE, optB86b-vdW, in our DFT code, 3 runs (108 atoms): 11 to 27 s each on one H100.", "relaxations of a reference crystal or molecule in each functional, in our DFT code, 8 runs (1 to 2 atoms): 6 to 38 s each on 8 vCPUs (AMD EPYC).", "a search for single sites' forms with the learned potential PET-OMat-S 1.0, which only proposes structures, 2 runs (108 atoms): 47 to 54 s each on 4 vCPUs (AMD EPYC, Intel Xeon).", "r²SCAN relaxations of one site, in our DFT code, 2 runs (108 atoms): 58 to 78 s each on 8 vCPUs (Intel Xeon 6975P-C)."]}